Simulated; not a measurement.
{"property": "nucleation of a metal on a surface: a small cluster, flat against heaped", "metal": "Co", "atoms": 3, "substrate": "graphene", "series": ["Co clusters on graphene, by the number of atoms", "Clusters of 3 atoms on graphene, by the metal", "Clusters of 3 Co atoms, by the substrate"], "slab": "It's one free-standing layer. Its cell has 50 atoms.", "method": "Plane-wave PAW DFT, with a dipole correction, a 4×4 k-mesh and 0.05 eV of Gaussian smearing, from which the energies are extrapolated to none. r²SCAN+rVV10 (cutoff 510 eV) chose the structures. PBEsol (420 eV) and rev-vdW-DF2 (420 eV) relaxed those again wherever they give a value, with no wider search. Each of these has its own lattice constant. In the DFT code each final energy had a search for lower electronic states with collinear spins, which doesn't try every magnetic order. There is no spin–orbit, zero-point or thermal term, and no vibrations were calculated. The free atom is in each method's lowest state, which needn't be the real atom's.", "search": "The learned potentials PET-MAD-S v1.6.0 and PET-OMat-S v1.0.0 (with D3) and a third one relaxed 370 random, grown and altered starts, and any that split or came within 4.3 Å of its periodic image was dropped. r²SCAN+rVV10 at 450 eV on a 2×2 k-mesh shifted off Γ began to relax 17 of their low structures, and went on with 7, of which 4 had the full settings. A potential also chose some of the relaxations' steps, but every structure here ends on DFT's own forces (at most 0.06 eV/Å, or 0.08 in the other relaxed methods).", "definitions": "A cluster is heaped if an atom sits on top of others, or stands over 1.2 Å above one and clearly further from the slab, so an upright one counts. Any other is called flat, and can be tilted, puckered or even three-dimensional. Either may be a saddle. One under which a bond of the slab has parted counts apart, as reacted. Reactions, alloying and defects weren't searched for. But for their difference, the energies are of the lower of flat and heaped, and a positive binding is a gain.", "known_errors": "This method missed our own marks against measurements. In r²SCAN+rVV10, dimers' binding on metals had a median error of 47% (0.09 eV; always guessing the measured median gives 34%), too strong in 6 of 14, with the right sign in 10 of 11 changes over 0.1 eV. Lone atoms' binding, nearly all on metals, had a median error of 26% (0.53 eV; always guessing the measured median gives 15%), too strong in 21 of 26, with the right sign in 48 of 62 changes over 0.1 eV. Whether the flat cluster of six is the lower gave the observed wetting in 50 of 59 pairs, and wrongly said 'wets' in 9 and 'does not wet' in 0, while guessing that metals alone are wetted gets 50. No nitride, silica or passivated face was among these. A search of twice the effort from another seed, on 25 random pairs of this sort, ended over 0.1 eV lower for 8 of 129 structures and as much higher for 1 (by at most 1.2 eV, or 11% of that one's binding against free atoms). It found 6 forms that the first hadn't, and missed 3. With a denser mesh (and a metal one layer thicker) or a wider sheet, the binding per atom of 12 clusters of four against free atoms moved by at most 0.09 eV (2%). Heaped less flat moved by at most 0.11 eV (10% of its mean size), but for one case whose new search missed the lowest heap, by 2.0 eV.", "energies_eV": {"heaped less flat, for the whole cluster (positive if flat is lower)": {"r²SCAN+rVV10": -0.5, "PBEsol": -0.62, "rev-vdW-DF2": -0.67}, "binding per atom, against lone adatoms": {"r²SCAN+rVV10": 1.25, "PBEsol": 1.14, "rev-vdW-DF2": 1.24}, "binding of the last atom, against a lone adatom": {"r²SCAN+rVV10": 1.87, "PBEsol": 2.13, "rev-vdW-DF2": 1.96}, "energy per atom over the bulk metal": {"r²SCAN+rVV10": 2.84, "PBEsol": 2.91, "rev-vdW-DF2": 2.77}, "binding per atom, against free atoms": {"r²SCAN+rVV10": 2.06, "PBEsol": 2.91, "rev-vdW-DF2": 2.4}}, "agreement_on_the_sign": {"heaped less flat, for the whole cluster (positive if flat is lower)": "all 3 methods agree", "binding per atom, against lone adatoms": "all 3 methods agree"}, "structures_in_r²SCAN+rVV10": {"surface_cell_ang": [[12.27, 0.0], [6.14, 10.63]], "flat": {"shape": "planar", "raised_atoms": 0, "distances_between_neighbours_ang": [2.3, 2.36, 2.41], "each_atom's_nearest_in_the_slab_ang": ["C 2.15, C 2.16, C 2.20, C 2.29, C 2.33, C 2.38", "C 2.18, C 2.41", "C 2.09, C 2.35"], "heights_over_the_clean_slab's_highest_atom_but_H_ang": [1.59, 2.06, 1.95], "largest_move_of_a_slab_atom_but_H_ang": 0.24, "bader_charge_e": 0.99, "atoms'_Hirshfeld_moments_muB": [1.9, 2.1, 1.9], "moment_of_the_cell_muB": 5.8, "work_function_eV": 3.61, "binding_within_the_cluster_lifted_off_and_frozen_eV": 4.35, "binding_of_that_frozen_cluster_to_the_slab_eV": 1.32, "distance_to_its_periodic_image_ang": 10.1, "atoms_from_its_middle_ang": ["Co 0.85 -1.07 -0.28", "Co 0.50 1.22 0.19", "Co -1.35 -0.15 0.09"], "nearest_slab_atoms_ang": ["C -1.38 0.17 -1.98", "C -0.14 -0.55 -2.11", "C 1.10 0.17 -2.03", "C 1.09 1.60 -1.88", "C -0.14 -1.97 -2.02", "C 2.33 -0.54 -1.94", "C 1.09 -2.68 -1.94", "C -2.60 -0.54 -1.86", "C 2.33 -1.97 -1.91", "C -0.14 2.30 -1.86", "C -1.38 1.60 -1.93", "C -2.60 -1.97 -1.88", "C 2.33 2.30 -1.86", "C -3.83 0.17 -1.83", "C -1.38 -2.68 -1.93", "C -0.14 3.73 -1.82", "C 3.56 0.17 -1.88", "C -2.60 2.30 -1.89"]}, "heaped": {"shape": "planar", "raised_atoms": 1, "distances_between_neighbours_ang": [2.26, 2.26, 2.44], "each_atom's_nearest_in_the_slab_ang": ["C 2.20, C 2.21, C 2.22, C 2.23, C 2.27, C 2.27", "C 2.20, C 2.21, C 2.23, C 2.23, C 2.27, C 2.27", "C 3.75"], "heights_over_the_clean_slab's_highest_atom_but_H_ang": [1.64, 1.64, 3.54], "largest_move_of_a_slab_atom_but_H_ang": 0.13, "bader_charge_e": 0.78, "atoms'_Hirshfeld_moments_muB": [1.7, 1.7, 2.2], "moment_of_the_cell_muB": 5.2, "work_function_eV": 3.59, "binding_within_the_cluster_lifted_off_and_frozen_eV": 4.37, "binding_of_that_frozen_cluster_to_the_slab_eV": 1.8, "distance_to_its_periodic_image_ang": 9.8, "atoms_from_its_middle_ang": ["Co -0.60 -1.06 -0.63", "Co 0.60 1.06 -0.64", "Co 0.00 0.00 1.27"], "nearest_slab_atoms_ang": ["C -0.62 -2.49 -2.31", "C 0.61 2.50 -2.31", "C 1.85 1.78 -2.31", "C -1.85 -1.78 -2.31", "C 0.62 -1.78 -2.34", "C -0.62 1.79 -2.34", "C 1.86 0.36 -2.34", "C -1.86 -0.35 -2.34", "C -0.62 0.36 -2.41", "C 0.62 -0.36 -2.41", "C -0.62 -3.91 -2.26", "C 0.61 3.91 -2.26", "C 3.08 2.49 -2.26", "C -3.08 -2.49 -2.26", "C 1.85 -2.49 -2.30", "C -1.85 2.49 -2.30", "C 3.08 -0.36 -2.30", "C -3.08 0.36 -2.30"]}}, "lone_adatom": {"binding_against_the_free_atom_eV": {"r²SCAN+rVV10": 0.81, "PBEsol": 1.77, "rev-vdW-DF2": 1.15}, "in_r²SCAN+rVV10": {"each_atom's_nearest_in_the_slab_ang": ["C 2.24, C 2.25, C 2.25, C 2.26, C 2.26, C 2.26"], "heights_over_the_clean_slab's_highest_atom_but_H_ang": [1.73], "largest_move_of_a_slab_atom_but_H_ang": 0.02, "bader_charge_e": 0.37, "atoms'_Hirshfeld_moments_muB": [2.6], "moment_of_the_cell_muB": 2.7, "work_function_eV": 4.11}}, "free_atom's_unpaired_electrons": {"r²SCAN+rVV10": 3.0, "PBEsol": 3.0, "rev-vdW-DF2": 3.0}, "bulk_metal_cohesive_energy_eV": {"r²SCAN+rVV10": 4.89, "PBEsol": 5.82, "rev-vdW-DF2": 5.17}, "fcc_Co_over_the_hcp_that_is_the_reference_eV": {"r²SCAN+rVV10": -0.04, "PBEsol": 0.02, "rev-vdW-DF2": 0.02}, "clean_slab_in_r²SCAN+rVV10": {"work_function_eV": 4.27}, "other_runs": "Those of the lone adatom, the clean slab and the other references are in this pair's record of two atoms, and each smaller cluster's in its own.", "run_times": ["relaxations with a learned potential, and not DFT, 4 runs (53 atoms): 1 to 10 s each on one shared H100.", "search for a cluster's structures on the learned potential PET-MAD-S v1.6.0 (53 atoms): 152 s on 8 vCPUs (Intel Xeon).", "search for a cluster's structures on the learned potential PET-OMat-S v1.0.0 (53 atoms): 183 s on 8 vCPUs (Intel Xeon).", "r²SCAN+rVV10 points of a first look at a cluster, in the DFT code, 8 runs (53 atoms): 54 to 102 s each on 8 vCPUs (AMD EPYC).", "r²SCAN+rVV10 points of a first look at a cluster (first steps chosen on PET-MAD-S v1.6.0, corrected to them), in the DFT code, 3 runs (53 atoms): 77 to 91 s each on 8 vCPUs (AMD EPYC).", "r²SCAN+rVV10 points of a first look at a cluster (first steps chosen on PET-OMat-S v1.0.0, corrected to them), in the DFT code, 6 runs (53 atoms): 100 to 144 s each on 8 vCPUs (AMD EPYC).", "r²SCAN+rVV10 points that relax a cluster, in the DFT code, 5 runs (53 atoms): 103 to 488 s each on 8 vCPUs (AMD EPYC).", "r²SCAN+rVV10 points that relax a cluster (first steps chosen on PET-MAD-S v1.6.0, corrected to them), in the DFT code (53 atoms): 329 s on 8 vCPUs (AMD EPYC).", "r²SCAN+rVV10 points that relax a cluster (first steps chosen on PET-OMat-S v1.0.0, corrected to them), in the DFT code (53 atoms): 84 s on 8 vCPUs (AMD EPYC).", "r²SCAN+rVV10 points that relax a cluster, with the search for lower states, in the DFT code, 3 runs (53 atoms): 333 to 637 s each on 16 vCPUs (AMD EPYC).", "r²SCAN+rVV10 points that relax a cluster, with the search for lower states (first steps chosen on PET-MAD-S v1.6.0, corrected to them), in the DFT code (53 atoms): 792 s on 16 vCPUs (AMD EPYC).", "PBEsol points that relax a cluster, with the search for lower states, in the DFT code, 2 runs (53 atoms): 192 to 354 s each on 16 vCPUs (AMD EPYC).", "rev-vdW-DF2 points that relax a cluster, with the search for lower states, in the DFT code, 2 runs (53 atoms): 237 to 279 s each on 16 vCPUs (AMD EPYC).", "r²SCAN+rVV10 single points of a cluster lifted off its slab, with the search for lower states, in the DFT code, 2 runs (3 atoms): 376 to 585 s each on 8 vCPUs (AMD EPYC)."]}